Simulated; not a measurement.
{"formula": "Ba3Rh2RuO9", "space_group": "R3m", "property": "effective masses", "method": {"name": "r²SCAN without spin–orbit coupling or phonons, as the bare bands' conductivity masses, averaged over each edge's carriers at 300 K", "program": "The DFT code and BoltzTraP2 26.3.1", "known_error": "Our tests don't cover masses that fail their checks, or that are from a gap under 0.1 eV."}, "notes": ["Carrier masses, by BoltzTraP2 on the DFT code's bands in r²SCAN without spin–orbit coupling, whose gap is 0.09 eV. They are averaged over the carriers in all of a band edge's valleys at 300 K, with one relaxation time. Below, k is in the reciprocal axes of the conventional cell. The figures in these notes are only a guide, and aren't given as values.", "The remaining notes are on the crystal's structure and ground state.", "r²SCAN can choose the wrong magnetic order, or give one to a crystal that really has none."], "caution": "Some of these results are doubtful; see the notes after them.", "structure": {"cell": {"a": 5.762, "c": 21.682}, "sites": [["Ba", "3a", 0, 0, 0], ["Ba", "3a", 0, 0, 0.2146], ["Ba", "3a", 0, 0, 0.4362], ["Rh", "3a", 0, 0, 0.7189], ["Rh", "3a", 0, 0, 0.835], ["Ru", "3a", 0, 0, 0.6018], ["O", "9b", 0.1567, 0.8433, 0.7776], ["O", "9b", 0.1636, 0.8364, 0.5535], ["O", "9b", 0.1779, 0.8221, 0.3258]], "relaxed_in": "r²SCAN", "starting_structure": "a guess, made by putting other elements into another crystal's structure, and relaxing or resizing it with learned potentials"}, "values": {"electron_mass_mₑ": null, "hole_mass_mₑ": null}, "ground_state": {"method": "r²SCAN", "program": "dft", "energy_above_hull_meV_per_atom": 0, "magnetic_order": "ferromagnetic", "kind_of_order_is_decided_in_this_method": false}, "notes_on_the_results": {"notes": ["Electrons, whose edge lies at Γ: 5.86 mₑ in the ab plane and 0.30 along c, with a harmonic mean of 0.81. Their density-of-states mass, that of one band with both spins which would hold as many carriers as all their valleys do, is 1.15 mₑ. At the edge's own wavevector, the next band of its spin lies 1.60 eV higher. Among the states within 0.1 eV of the edge, that vertical distance falls to about 1.51 eV. The other spin's edge lies about 0.64 eV higher.", "Holes, whose edge lies at the zone-boundary point k = (0, 0, 1.5): 5.13 mₑ in the ab plane and 3.61 along c, with a harmonic mean of 4.50. Their density-of-states mass, that of one band with both spins which would hold as many carriers as all their valleys do, is 7.32 mₑ. Two bands of one spin meet at the edge. The other spin's edge lies about 0.13 eV lower.", "With a gap under 0.1 eV the masses are unsure, since a slight error in the levels could close it, or change a light mass greatly.", "The remaining notes are on the crystal's structure and ground state.", "The magnetic order is undecided, since the lowest states are too close to rank with confidence.", "The Ru ions lie on a symmetry axis and, by a rough count from the net moment, may have their d level partly filled, and no run started from a Jahn–Teller distortion that alternates from ion to ion. So r²SCAN could have missed a gap that needs such a distortion, or an order of the orbitals or charges.", "Without a U, the gap in r²SCAN of a compound with moments on an open d shell can be several times too narrow.", "The ground state leaves out spin–orbit coupling, which is strong on Ru, and can change or remove the moments, and with them the order and any gap."]}, "run_times": {"this_property": ["r²SCAN single point with band energies, 7 runs (15 atoms, 500 k-points, spin-polarised): from 20 s (bands at 1 k-point) to 67 s (bands at 320 k-points) on 16 vCPUs (AMD EPYC), summing to 4.8 min.", "BoltzTraP2, band interpolation and Boltzmann transport (15 atoms, 9 bands, 600 irreducible k-points): 21 s on 4 vCPUs (AMD EPYC).", "Together these used 78 vCPU-minutes."]}}